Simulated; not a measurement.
{"reaction": "Rh(Me-amd)(CO)2 + O → Rh(CH3NC(CH3)NCH2)(CO)2 + OH", "what": "Abstraction in the gas: O takes H from C.", "abbreviations": {"Me-amd": "N,N'-dimethylacetamidinate, C4H9N2"}, "about": "One reaction of two uncharged molecules in the gas. The first is a precursor for atomic layer or chemical vapour deposition, a fragment of one or the product of its earlier exchanges, and the other a co-reactant, etchant, by-product or radical that it may meet. Such reactions run where doses overlap, and are only analogues of those on a surface. The reaction was listed by rule, so the same pair may react faster in another way, and its molecules may never have been made. Each is taken as a monomer, though some, such as BH3 and many of Al's, dimerise. Formulas show which atoms are joined, and no multiple bonds.", "method": {"program": "PySCF 2.15.1, in Gaussian basis sets with density fitting. Elements beyond Kr have scalar-relativistic core potentials, and lighter ones no relativity.", "search": "The learned potential OrbMol-v2 searched each molecule's shapes, conformers and spins. It sought the path from random guesses with the bonds half made, and by drawing the free molecules together, and followed each saddle down on both sides. Isomers of one complex are taken to interconvert freely.", "structures": "The lowest few forms of each molecule and the lowest path's saddles were relaxed in ωB97X-D3(BJ), in def2-TZVP with def2-SVP on C and H. So were that path's intermediates, and the reactants' complex and the deepest one where the potential binds them by over 34 kJ/mol, in one whole spin. That functional also gave the harmonic vibrations (by finite differences), the dipoles, the Mayer bond orders and the Hirshfeld charges, whose free atoms are spherical, spin-restricted Hartree–Fock ones.", "energies": "Single points on those structures in def2-TZVPD, with no counterpoise correction. ωB97M-V is the main method, and each molecule has the spin that is lowest in it. Open shells are unrestricted, and so is a singlet saddle, pair's complex or molecule with a partly filled d shell, where ωB97X-D3(BJ) finds that lower. Those states were tested for stability only in that functional, from which the others start. The d⁰ molecules of Cr, Ru and Os were tested too, unless a doubt says otherwise, but are taken as open shells only where all four functionals prefer that by 8 kJ/mol or more, since exact exchange favours it. Other singlet molecules are restricted and untested. r²SCAN has no exact exchange, and usually puts barriers too low. Spin–orbit coupling is left out, but for the levels of free O, OH and halogen atoms, which are from separate first-order PBE0 runs in our DFT code.", "thermal_terms": "Ideal gases at 1 bar, of rigid rotors with unscaled harmonic vibrations, each in one conformer. The entropy of modes under about 100 cm⁻¹ is damped by Grimme's formula. All the methods share these terms.", "rates": "Transition-state theory from the free reactants over each saddle, with Eckart's tunnelling. That is in series with their meeting, as hard spheres 5 Å across, and with the products' parting, by detailed balance with such a meeting (or for a single product, with its falling apart at kT/h). They're forward rates, in the limit of high pressure, with any complex in a steady state. An error of 10 kJ/mol changes one eightfold at 300 °C. The shared entropies' error can be tenfold too, and isn't in the spread."}, "known_errors": ["Against measurements on small molecules, ωB97M-V missed three of our five marks. Its reaction enthalpies are off by 7 kJ/mol on average (8%) in 27 cases with no transition metal, which passed, and by 20 (24%) in 14 with one, which missed. Its 16 rates of abstraction are off threefold on average, which passed. Its 12 other rates are off twentyfold, and their changes between like cases by 106%, which missed. The worst are its only two of transition metals: Ti(NMe2)4 with NH3 is ten million times too slow, for no known reason, and Fe(CO)4 with H2, which changes spin, 20,000 times too fast. Its 20 activation energies are off by 7 kJ/mol (42%), which missed. In that order CCSD(T), which lacks that Ti case, is off by 6%, 16%, elevenfold, eightfold and 21%. Four more cases have no calculated rate. Nearly all the rates are of silanes and germanes, and none is of Mo, W, Ru, Rh or Ir, nor of an exchange between centres, a silylation, an addition to an oxo or a transfer of O.", "In 47 random cases with a rate, most of them small, a separate search from other random starts gave one over ten times higher in 1 (2%), by 300,000 times, and over ten times lower in 2.", "DFT refines only the potential's lowest saddle for a stage, unless that fails. "], "molecules": {"Rh(Me-amd)(CO)2": {"spin": "singlet", "reacting_bonds": ["C–H 1.10 Å, order 0.96"], "charges_e": ["Rh +0.22", "C -0.07"], "dipole_D": 3.68, "symmetry_number": 1}, "O": {"spin": "triplet", "dipole_D": 0.0, "symmetry_number": 1}, "Rh(CH3NC(CH3)NCH2)(CO)2": {"spin": "doublet", "charges_e": ["Rh +0.19"], "dipole_D": 3.38, "symmetry_number": 1}, "OH": {"spin": "doublet", "reacting_bonds": ["O–H 0.98 Å, order 0.99"], "charges_e": ["O -0.17"], "dipole_D": 1.75, "symmetry_number": 1}}, "reaction_enthalpy_at_298_K_kJ_mol": {"ωB97M-V": -72.8, "PW6B95-D3(BJ)": -76.7, "PBE0-D3(BJ)": -79.2, "r²SCAN-D4": -95.9, "range": "23.1 kJ/mol, 28% of their mean size", "signs": "agree"}, "of_which_zero_point_kJ_mol": -10.5, "reaction_entropy_at_298_K_J_mol_K": 16.1, "ωB97M-V_reaction_free_energy_at_1_bar_kJ_mol": {"100 °C": -79.2, "200 °C": -81.4, "300 °C": -83.8, "400 °C": -86.3}, "paths": [{"whole_spin": "triplet", "tries": 176, "path": "The lowest found. A lower one may exist.", "stages": [{"saddle_between": "the reactants' complex and the products' complex, by descents on the potential, whose saddle is like this one", "imaginary_mode_cm-1": "1861i", "enthalpy_over_the_free_reactants_at_298_K_kJ_mol": {"ωB97M-V": -47.4, "PW6B95-D3(BJ)": -54.9, "PBE0-D3(BJ)": -58.9, "r²SCAN-D4": -104.6, "range": "57.2 kJ/mol, 86% of their mean size", "signs": "agree"}, "of_which_zero_point_kJ_mol": -9.4, "entropy_at_298_K_J_mol_K": -140.6, "parting": ["C–H 1.29 Å, order 0.60"], "forming": ["O–H 1.26 Å, order 0.42"], "other_bonds_between_the_two": ["Rh–O 2.16 Å, order 0.78"], "charge_on_the_first_reactants_atoms_e": 0.37, "spin_on_them": 1.13, "structure_Å": "Rh 0.00 0.00 0.00; C 2.76 0.75 1.62; H 3.33 -0.05 1.13; H 3.02 1.70 1.13; H 3.08 0.80 2.67; N 1.34 0.47 1.51; C 0.42 1.13 2.15; C 0.66 2.24 3.12; H 1.56 2.06 3.72; H -0.20 2.36 3.80; H 0.80 3.18 2.57; N -0.82 0.74 1.73; C -1.75 1.79 1.44; H -2.75 1.41 1.22; H -1.77 2.62 2.16; H -1.26 2.24 0.34; C -1.60 -0.49 -0.92; O -2.57 -0.71 -1.47; C 1.13 -0.48 -1.48; O 1.83 -0.69 -2.35; O -0.39 2.05 -0.55"}], "lowest_complexes_found": [{"what": "the products' complex", "enthalpy_over_the_free_reactants_at_298_K_kJ_mol": {"ωB97M-V": -191.8, "PW6B95-D3(BJ)": -180.9, "PBE0-D3(BJ)": -172.3, "r²SCAN-D4": -195.9, "range": "23.6 kJ/mol, 13% of their mean size", "signs": "agree"}, "entropy_at_298_K_J_mol_K": -98.2, "parting": ["C–H 3.89 Å, order 0.00"], "forming": ["O–H 0.96 Å, order 0.97"], "other_bonds_between_the_two": ["Rh–O 2.06 Å, order 0.81"], "charge_on_the_first_reactants_atoms_e": 0.46, "spin_on_them": 1.78}, {"what": "the reactants' complex", "enthalpy_over_the_free_reactants_at_298_K_kJ_mol": {"ωB97M-V": -100.1, "PW6B95-D3(BJ)": -97.2, "PBE0-D3(BJ)": -97.7, "r²SCAN-D4": -130.9, "range": "33.7 kJ/mol, 32% of their mean size", "signs": "agree"}, "entropy_at_298_K_J_mol_K": -127.7, "parting": ["C–H 1.10 Å, order 0.95"], "forming": ["O–H 3.00 Å, order 0.00"], "other_bonds_between_the_two": ["Rh–O 2.10 Å, order 0.81"], "charge_on_the_first_reactants_atoms_e": 0.34, "spin_on_them": 0.75}]}], "rates": {"°C": [100, 200, 300, 400], "log10_rate_constant_cm3_per_molecule_and_s": {"ωB97M-V": [-9.2, -9.2, -9.4, -9.7], "PW6B95-D3(BJ)": [-9.2, -9.2, -9.2, -9.3], "PBE0-D3(BJ)": [-9.2, -9.2, -9.2, -9.2], "r²SCAN-D4": [-9.2, -9.2, -9.2, -9.1], "range": [0.0, 0.0, 0.2, 0.6]}, "ωB97M-V_log10_chance_per_collision": [0.0, -0.1, -0.2, -0.5], "ωB97M-V_limited_at_300_°C_by": "the reactants' meeting, so this is only a ceiling, and the need to line up can make the real rate far lower", "ωB97M-V_tunnelling_factor_at_the_highest_saddle": [1.0, 1.0, 1.0, 1.0]}, "doubts": ["Some of these results are doubtful; see the notes after them."], "notes_on_the_results": {"doubts": ["Its highest saddle lies below the free reactants in electronic energy, where transition-state theory overstates the rate. No barrier was sought on the way into the complex before it.", "At 100 °C and 1 bar a complex's free energy in ωB97M-V is 76 kJ/mol under both the free reactants' and the products'. So once collisions have cooled it the pair can be held there, and the products may come far more slowly than this rate, which counts only free reactants."]}, "run_times": ["search over shapes, conformers and spins, with the learned potential OrbMol-v2, 3 runs (2 to 20 atoms): 9 to 130 s each on 4 vCPUs (AMD EPYC, Intel Xeon).", "ωB97X-D3(BJ) relaxations and vibrations, and single points in four functionals, in PySCF (20 atoms): 1,319 s on 16 vCPUs (AMD EPYC).", "ωB97X-D3(BJ) relaxations and vibrations, and single points in four functionals, in PySCF, 2 runs (1 to 2 atoms): 5 to 7 s each on 4 vCPUs (AMD EPYC).", "ωB97X-D3(BJ) relaxations and vibrations, and single points in four functionals, in PySCF (19 atoms): 4,941 s on 8 vCPUs (AMD EPYC).", "search for a reaction's path, with the learned potential OrbMol-v2, 2 runs (21 atoms): 750 to 765 s each on 16 vCPUs (AMD EPYC).", "ωB97X-D3(BJ) saddle search and vibrations, and single points in four functionals, in PySCF (21 atoms): 4,486 s on 16 vCPUs (AMD EPYC).", "ωB97X-D3(BJ) relaxation of a complex, its vibrations, and single points in four functionals, in PySCF, 2 runs (21 atoms): 2,683 to 5,334 s each on 16 vCPUs (AMD EPYC)."]}